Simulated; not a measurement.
{"material": "I4/mmm Ba₄As₂O(101) on Fm-3m MgO(100)", "family": "junctions of semiconductors and insulators", "design": {"substrate": "MgO", "film": "Ba4As2O", "fit": 1}, "method": "One abrupt interface between two stoichiometric slabs in vacuum, at 0 K, with the film strained to the substrate. Indices are on the axes of each space group's standard setting. Each crystal was relaxed beforehand in r²SCAN+rVV10 in VASP. The learned potential PET-MAD ranked its faces and endings, and with D3 chose the arrangement, and but for magnetic metals and some other magnets set the film's thinning and inner displacements and each slab's far face, which DFT holds as they are. r²SCAN+rVV10 in our DFT code (PAW, 480 eV, dipole correction) relaxed up to 6 Å on each side of the interface, and the same atoms of each slab alone, for up to three pairs of endings. The values are those of the pair with the highest work of separation less the cost of its two cuts, which is the potential's less what the bare slabs gain in DFT. Band edges are those of the unstrained bulk crystals in HSE06, plus any spin–orbit shift from r²SCAN in VASP, lined up by the atoms' potentials in each slab's middle, and followed to the interface along any field there.", "check_against_measurements": {"summary": "The valence offsets were compared with published measurements on 103 pairs, whatever face was measured, and the conduction offsets on 40, many of them derived from measured gaps. They were 0.91 and 0.93 eV off (root mean square). Half of the valence offsets were within 0.38 eV, but 19 missed by over 1 eV, and the worst by 3.9 eV. Sorted afterwards, those with a face that is said to be made neutral by a partly filled plane, or with a warning of a field, did no better than predicting no change, and those with a gap of over 6 eV were about 1.2 eV off. The work and the dipole are unchecked. About a fifth of the library was added after this comparison: most of its magnets, ordered alloys and semimetals, every crystal of over 24 atoms, and those with Pr, Nd or a noble gas.", "properties": {"valence offset": {"bar": "missed, with a mean error in a change of 0.92 eV, against a bar of 0.35 and 1.76 for predicting no change", "least_change_taken_as_resolved": "0.95 eV"}, "conduction offset": {"bar": "missed, with a mean error in a change of 0.70 eV, against a bar of 0.35 and 1.42 for predicting no change", "least_change_taken_as_resolved": "0.95 eV"}}}, "known_limit": "Our DFT code often warns that a k-mesh, which is shifted off Γ, lacks the crystal's symmetry. For 107 bulk crystals with that warning, the HSE06 gaps were within 0.1 eV of VASP's. Its effect on the slabs is untested.", "warnings": ["Nothing tests how far the two crystals would react in time, or whether this interface could be grown. Other faces, endings or oxygen contents can give very different values."], "caution": "Some of these results are doubtful; see the notes after them.", "substrate": {"formula": "MgO", "space_group": "Fm-3m", "lattice_lengths_A": [4.185, 4.185, 4.185], "face": "(100)", "cells_in_the_ending": 1, "outer_planes_before_relaxing": "MgO, MgO at 2.1 Å", "on_the_relaxed_bare_face": "each element's outermost atom lies at a depth of 0.0 Å for O and 0.0 Å for Mg", "hse06_gap_eV": 6.69, "r2scan_rvv10_gap_without_spin_orbit_coupling_eV": 5.78, "spin_orbit_coupling_included": false, "bare_ionisation_energy_eV": 6.3, "bare_electron_affinity_eV": -0.39}, "film": {"formula": "Ba4As2O", "space_group": "I4/mmm", "lattice_lengths_A": [5.136, 5.136, 17.242], "face": "(101)", "cells_in_the_ending": 1, "outer_planes_before_relaxing": "BaO, Ba at 0.9 Å, As at 1.8 Å, Ba at 2.5 Å", "on_the_relaxed_bare_face": "each element's outermost atom lies at a depth of 0.0 Å for Ba, 0.1 Å for O and 1.9 Å for As", "note": "The lattice lengths are the unstrained crystal's, and the bare levels the strained film's.", "hse06_gap_eV": 1.13, "r2scan_rvv10_gap_without_spin_orbit_coupling_eV": 0.94, "spin_orbit_coupling_included": true, "bare_ionisation_energy_eV": 2.37, "bare_electron_affinity_eV": 1.24}, "fit": "2 cells of Ba₄As₂O(101) on 11 of MgO(100), with [1-1-1] along [01-2], in 96.3 Å² and 268 atoms; the film is strained by +4.2% and +0.0% in the plane and −0.8% along its normal", "values": {"valence_offset_eV": 3.11, "conduction_offset_eV": -2.45, "work_of_separation_J_per_m2": 0.47, "shortest_distance_across_A": 2.08, "interface_dipole_eV": -0.82, "alignment": "straddling (type I), with the lower conduction edge in Ba₄As₂O and the higher valence edge in Ba₄As₂O"}, "standard_errors": {"valence_offset_eV": 0.06, "conduction_offset_eV": 0.06, "interface_dipole_eV": 0.19, "shortest_distance_across_A": 0.37}, "definitions": {"valence_offset_eV": "The film's valence edge less the substrate's.", "conduction_offset_eV": "The film's conduction edge less the substrate's.", "work_of_separation_J_per_m2": "The energy to part the interface into two relaxed slabs, with the film still strained.", "shortest_distance_across_A": "The shortest distance between an atom of the substrate and one of the film.", "interface_dipole_eV": "How far joining raises the film's levels against the substrate's, from where a common vacuum level puts them.", "standard_errors": "Rough allowances for tied endings, a field in a slab, charge in r²SCAN's bands or a semimetal's gap on the k-mesh. They aren't statistical, and leave out the method's own error."}, "search": ["the learned potential PET-MAD, with D3's dispersion, relaxed 32 placings of 2 pairs of endings, and has a work of separation of 0.46 J/m² for this one", "MgO ends, before relaxing and in one cell of its face, in MgO, MgO at 2.1 Å", "Ba₄As₂O ends, before relaxing and in one cell of its face, in BaO, Ba at 0.9 Å, As at 1.8 Å, Ba at 2.5 Å"], "other_endings": ["in the same DFT with Ba₄As₂O ending in Ba, As at 0.9 Å, Ba at 1.6 Å, As at 2.3 Å, which ranks 0.01 J/m² behind: valence offset +2.99 eV, conduction offset −2.57 eV, dipole −0.44 eV and work of separation 0.46 J/m², with a bare ionisation energy of 2.86 eV for Ba₄As₂O and Ba–O nearest across (its joined cell's furthest atom, of Ba, moved 0.93 Å; less sure, for a field in a slab)", "another pair of endings ties with the first, in this ranking or in the potential's alone, so its values could have come first"], "bonding": "shortest distance across 2.08 Å (O–Mg, the film's atom first); contacts within 1.17 times their covalent radii and 0.7 Å of both atoms' shortest: O–Mg 2.1 per nm² at 2.08–2.12 Å, Ba–O 3.1 per nm² at 2.70–3.22 Å, Ba–Mg 5.2 per nm² at 3.03–3.92 Å", "structure": {"cell_A": [[2.959, 8.877, 0.0], [-8.877, 5.918, 0.0], [0.0, 0.0, 56.0]], "symbols": "Mg O Mg O Mg O Mg O Mg O Mg O Mg O Mg O Mg O Mg O Mg O Mg O Mg O Mg O Mg O Mg O Mg O Mg O Mg O Mg O Mg O Mg O Mg O Mg O Mg O Mg O Mg O Mg O Mg O Mg O Mg O Mg O Mg O Mg O Mg O Mg O Mg O Mg O Mg O Mg O Mg O Mg O Mg O Mg O Mg O Mg O Mg O Mg O Mg O Mg O Mg O Mg O Mg O Mg O Mg O Mg O Mg O Mg O Mg O Mg O Mg O Mg O Mg O Mg O Mg O Mg O Mg O Mg O Mg O Mg O Mg O Mg O Mg O Mg O Mg O Mg O Mg O Mg O Mg O Mg O Mg O Mg O Mg O Mg O Mg O Mg O Mg O Mg O Mg O Mg O Mg O Mg O Mg O Mg O Mg O Mg O Mg O Mg O Mg O Ba As Ba As Ba Ba O Ba As Ba As Ba Ba O Ba As Ba As Ba Ba O Ba As Ba As Ba Ba O Ba As Ba As Ba Ba O Ba As Ba As Ba Ba O Ba As Ba As Ba Ba O Ba As Ba As Ba Ba O Ba As Ba As Ba Ba O Ba As Ba As Ba Ba O", "substrate_atoms": 198, "positions_from_the_learned_potential_A": [[-5.92, 5.92, 6.99], [-4.44, 7.4, 6.97], [-4.44, 7.4, 9.07], [-5.92, 5.92, 9.09], [-2.96, 8.88, 11.17], [-4.44, 7.4, 11.19], [-4.44, 7.4, 13.27], [-5.92, 8.88, 13.27], [-5.92, 5.92, 15.36], [-4.44, 7.4, 15.36], [-4.44, 7.4, 17.45], [-2.96, 5.92, 17.45], [-5.92, 5.93, 19.54], [-4.44, 7.39, 19.53], [-4.46, 7.42, 21.63], [-5.91, 5.93, 21.64], [-5.91, 5.91, 23.7], [-4.37, 7.37, 23.77], [-5.92, 8.88, 6.99], [-4.44, 10.36, 6.97], [-4.44, 10.36, 9.07], [-5.92, 8.88, 9.09], [-2.96, 11.84, 11.17], [-4.44, 10.36, 11.19], [-4.44, 10.36, 13.27], [-5.92, 11.84, 13.27], [-5.92, 8.88, 15.36], [-4.44, 10.36, 15.36], [-4.44, 10.36, 17.45], [-2.96, 8.88, 17.45], [-5.93, 8.88, 19.55], [-4.44, 10.36, 19.53], [-4.47, 10.35, 21.62], [-5.92, 8.88, 21.62], [-5.8, 8.86, 24.2], [-4.41, 10.39, 23.7], [-5.92, 11.84, 6.99], [-4.44, 13.32, 6.97], [-4.44, 13.32, 9.07], [-5.92, 11.84, 9.09], [-5.92, 5.92, 11.17], [-4.44, 13.32, 11.19], [-4.44, 13.32, 13.27], [0.0, 0.0, 13.27], [-5.92, 11.84, 15.36], [-4.44, 13.32, 15.36], [-4.44, 13.32, 17.45], [-2.96, 11.84, 17.45], [-5.93, 11.84, 19.55], [-4.44, 13.32, 19.54], [-4.44, 13.33, 21.63], [-5.93, 11.84, 21.63], [-5.89, 11.86, 23.65], [-4.42, 13.32, 23.73], [-2.96, 2.96, 6.99], [-1.48, 4.44, 6.97], [-1.48, 4.44, 9.07], [-2.96, 2.96, 9.09], [-0.0, 5.92, 11.17], [-1.48, 4.44, 11.19], [-1.48, 4.44, 13.27], [-2.96, 5.92, 13.27], [-2.96, 2.96, 15.36], [-1.48, 4.44, 15.36], [-1.48, 4.44, 17.45], [-0.0, 2.96, 17.45], [-2.95, 2.96, 19.55], [-1.48, 4.43, 19.55], [-1.45, 4.44, 21.66], [-2.95, 2.95, 21.63], [-2.98, 2.93, 23.72], [-1.53, 4.4, 23.79], [-2.96, 5.92, 6.99], [-1.48, 7.4, 6.97], [-1.48, 7.4, 9.07], [-2.96, 5.92, 9.09], [-0.0, 8.88, 11.17], [-1.48, 7.4, 11.19], [-1.48, 7.4, 13.27], [-2.96, 8.88, 13.27], [-2.96, 5.92, 15.36], [-1.48, 7.4, 15.36], [-1.48, 7.4, 17.45], [-0.0, 5.92, 17.45], [-2.95, 5.92, 19.55], [-1.47, 7.39, 19.54], [-1.45, 7.37, 21.64], [-2.96, 5.91, 21.62], [-2.97, 5.88, 23.63], [-1.54, 7.45, 23.76], [-2.96, 8.88, 6.99], [-1.48, 10.36, 6.97], [-1.48, 10.36, 9.07], [-2.96, 8.88, 9.09], [-2.96, 2.96, 11.17], [-1.48, 10.36, 11.19], [-1.48, 10.36, 13.27], [-2.96, 11.84, 13.27], [-2.96, 8.88, 15.36], [-1.48, 10.36, 15.36], [-1.48, 10.36, 17.45], [-0.0, 8.88, 17.45], [-2.96, 8.87, 19.53], [-1.47, 10.36, 19.53], [-1.47, 10.36, 21.61], [-2.96, 8.88, 21.58], [-2.98, 8.94, 23.54], [-1.49, 10.35, 23.7], [-2.96, 11.84, 6.99], [-4.44, 4.44, 6.97], [-4.44, 4.44, 9.07], [-2.96, 11.84, 9.09], [-2.96, 5.92, 11.17], [-4.44, 4.44, 11.19], [-4.44, 4.44, 13.27], [-5.92, 5.92, 13.27], [-2.96, 11.84, 15.36], [-4.44, 4.44, 15.36], [-4.44, 4.44, 17.45], [-2.96, 2.96, 17.45], [-2.96, 11.84, 19.54], [-4.44, 4.44, 19.54], [-4.44, 4.43, 21.62], [-2.96, 11.84, 21.61], [-2.95, 11.84, 23.73], [-4.44, 4.43, 23.74], [2.96, 8.88, 6.99], [-7.4, 7.4, 6.97], [-7.4, 7.4, 9.07], [2.96, 8.88, 9.09], [-5.92, 8.88, 11.17], [-7.4, 7.4, 11.19], [-7.4, 7.4, 13.27], [0.0, 2.96, 13.27], [0.0, 0.0, 15.36], [-7.4, 7.4, 15.36], [-7.4, 7.4, 17.45], [-5.92, 5.92, 17.45], [0.0, 0.0, 19.56], [-7.4, 7.4, 19.55], [-7.37, 7.42, 21.68], [-8.87, 5.92, 21.66], [-5.91, 14.78, 23.8], [-7.38, 7.38, 23.87], [-0.0, 2.96, 6.99], [1.48, 4.44, 6.97], [1.48, 4.44, 9.07], [-0.0, 2.96, 9.09], [-5.92, 11.84, 11.17], [1.48, 4.44, 11.19], [1.48, 4.44, 13.27], [0.0, 5.92, 13.27], [0.0, 2.96, 15.36], [1.48, 4.44, 15.36], [1.48, 4.44, 17.45], [-5.92, 8.88, 17.45], [0.01, 2.96, 19.56], [1.48, 4.44, 19.54], [-7.4, 10.36, 21.71], [0.02, 2.96, 21.67], [0.02, 2.95, 23.73], [-7.39, 10.37, 23.91], [-0.0, 5.92, 6.99], [1.48, 7.4, 6.97], [1.48, 7.4, 9.07], [-0.0, 5.92, 9.09], [2.96, 8.88, 11.17], [1.48, 7.4, 11.19], [1.48, 7.4, 13.27], [0.0, 8.88, 13.27], [0.0, 5.92, 15.36], [1.48, 7.4, 15.36], [1.48, 7.4, 17.45], [-5.92, 11.84, 17.45], [0.01, 5.91, 19.56], [1.48, 7.4, 19.55], [1.45, 7.38, 21.68], [-0.0, 5.91, 21.64], [-0.12, 5.96, 24.16], [1.49, 7.4, 23.81], [-0.0, 8.88, 6.99], [-1.48, 1.48, 6.97], [-1.48, 1.48, 9.07], [-0.0, 8.88, 9.09], [-0.0, 2.96, 11.17], [-1.48, 1.48, 11.19], [-1.48, 1.48, 13.27], [-2.96, 2.96, 13.27], [0.0, 8.88, 15.36], [-1.48, 1.48, 15.36], [-1.48, 1.48, 17.45], [2.96, 8.88, 17.45], [0.01, 8.87, 19.55], [-1.47, 1.48, 19.55], [-1.46, 1.47, 21.65], [0.01, 8.87, 21.64], [0.02, 8.89, 23.74], [-1.47, 1.48, 23.77], [-6.31, 11.79, 49.03], [-7.61, 5.3, 48.19], [-4.26, 5.53, 48.29], [-4.87, 9.19, 47.43], [-3.14, 11.73, 46.21], [-6.57, 6.85, 45.58], [-4.31, 5.41, 45.75], [-2.77, 7.63, 44.82], [-5.34, 13.21, 43.83], [-4.81, 4.7, 43.16], [-5.75, 8.02, 42.48], [-3.95, 10.6, 41.57], [-7.45, 5.58, 40.71], [-5.23, 4.1, 40.71], [-3.55, 6.47, 39.86], [-6.18, 12.0, 38.94], [-2.69, 12.37, 38.27], [-6.59, 6.82, 37.6], [-4.8, 9.39, 36.69], [-5.34, 13.25, 35.83], [-3.12, 11.77, 35.83], [-4.39, 5.26, 34.97], [-2.59, 7.84, 34.06], [-3.54, 11.16, 33.39], [-7.44, 5.61, 32.71], [-5.64, 8.19, 31.8], [-6.24, 11.94, 30.99], [-4.05, 10.42, 30.89], [-5.26, 4.07, 30.18], [-3.44, 6.59, 29.16], [-4.16, 10.19, 28.35], [-5.33, 13.33, 28.16], [-6.51, 7.07, 27.43], [-6.95, 10.97, 26.55], [-5.44, 8.94, 26.2], [-1.88, 8.83, 49.03], [-3.18, 2.34, 48.19], [0.18, 2.57, 48.29], [-0.43, 6.23, 47.43], [1.3, 8.77, 46.21], [-2.13, 3.89, 45.58], [0.13, 2.45, 45.75], [-7.21, 10.58, 44.82], [-0.9, 10.25, 43.83], [-0.37, 1.74, 43.16], [-1.31, 5.06, 42.48], [0.49, 7.64, 41.57], [-3.01, 2.62, 40.71], [-0.79, 1.14, 40.71], [0.89, 3.51, 39.86], [-1.74, 9.04, 38.94], [1.75, 9.41, 38.27], [-2.16, 3.86, 37.6], [-0.36, 6.43, 36.69], [-0.9, 10.29, 35.83], [1.32, 8.81, 35.83], [0.05, 2.3, 34.97], [-7.03, 10.8, 34.06], [0.9, 8.21, 33.39], [-3.0, 2.65, 32.71], [-1.2, 5.23, 31.8], [-1.79, 9.01, 30.97], [0.39, 7.51, 30.93], [-0.77, 1.08, 30.32], [0.92, 3.63, 29.29], [0.29, 7.4, 28.38], [-0.9, 10.39, 27.95], [-1.87, 4.08, 27.39], [-2.49, 7.87, 26.36], [-0.53, 6.01, 26.2]], "relaxed_positions_A": [[-5.92, 5.92, 6.99], [-4.44, 7.4, 6.97], [-4.44, 7.4, 9.07], [-5.92, 5.92, 9.09], [-2.96, 8.88, 11.17], [-4.44, 7.4, 11.19], [-4.44, 7.4, 13.27], [-5.92, 8.88, 13.27], [-5.92, 5.92, 15.36], [-4.44, 7.4, 15.36], [-4.44, 7.4, 17.45], [-2.96, 5.92, 17.45], [-5.92, 5.93, 19.55], [-4.44, 7.4, 19.55], [-4.46, 7.42, 21.65], [-5.91, 5.93, 21.66], [-5.91, 5.9, 23.71], [-4.37, 7.37, 23.81], [-5.92, 8.88, 6.99], [-4.44, 10.36, 6.97], [-4.44, 10.36, 9.07], [-5.92, 8.88, 9.09], [-2.96, 11.84, 11.17], [-4.44, 10.36, 11.19], [-4.44, 10.36, 13.27], [-5.92, 11.84, 13.27], [-5.92, 8.88, 15.36], [-4.44, 10.36, 15.36], [-4.44, 10.36, 17.45], [-2.96, 8.88, 17.45], [-5.93, 8.88, 19.56], [-4.44, 10.36, 19.55], [-4.47, 10.35, 21.63], [-5.92, 8.88, 21.65], [-5.8, 8.86, 24.19], [-4.42, 10.4, 23.72], [-5.92, 11.84, 6.99], [-4.44, 13.32, 6.97], [-4.44, 13.32, 9.07], [-5.92, 11.84, 9.09], [-5.92, 5.92, 11.17], [-4.44, 13.32, 11.19], [-4.44, 13.32, 13.27], [0.0, 0.0, 13.27], [-5.92, 11.84, 15.36], [-4.44, 13.32, 15.36], [-4.44, 13.32, 17.45], [-2.96, 11.84, 17.45], [-5.93, 11.84, 19.55], [-4.44, 13.32, 19.56], [-4.44, 13.33, 21.64], [-5.93, 11.84, 21.64], [-5.89, 11.87, 23.64], [-4.43, 13.32, 23.74], [-2.96, 2.96, 6.99], [-1.48, 4.44, 6.97], [-1.48, 4.44, 9.07], [-2.96, 2.96, 9.09], [-0.0, 5.92, 11.17], [-1.48, 4.44, 11.19], [-1.48, 4.44, 13.27], [-2.96, 5.92, 13.27], [-2.96, 2.96, 15.36], [-1.48, 4.44, 15.36], [-1.48, 4.44, 17.45], [0.0, 2.96, 17.45], [-2.95, 2.96, 19.55], [-1.48, 4.43, 19.56], [-1.45, 4.44, 21.68], [-2.95, 2.96, 21.65], [-2.98, 2.93, 23.72], [-1.53, 4.4, 23.83], [-2.96, 5.92, 6.99], [-1.48, 7.4, 6.97], [-1.48, 7.4, 9.07], [-2.96, 5.92, 9.09], [-0.0, 8.88, 11.17], [-1.48, 7.4, 11.19], [-1.48, 7.4, 13.27], [-2.96, 8.88, 13.27], [-2.96, 5.92, 15.36], [-1.48, 7.4, 15.36], [-1.48, 7.4, 17.45], [0.0, 5.92, 17.45], [-2.95, 5.92, 19.55], [-1.48, 7.39, 19.55], [-1.46, 7.38, 21.66], [-2.96, 5.91, 21.64], [-2.98, 5.87, 23.65], [-1.54, 7.45, 23.79], [-2.96, 8.88, 6.99], [-1.48, 10.36, 6.97], [-1.48, 10.36, 9.07], [-2.96, 8.88, 9.09], [-2.96, 2.96, 11.17], [-1.48, 10.36, 11.19], [-1.48, 10.36, 13.27], [-2.96, 11.84, 13.27], [-2.96, 8.88, 15.36], [-1.48, 10.36, 15.36], [-1.48, 10.36, 17.45], [0.0, 8.88, 17.45], [-2.96, 8.87, 19.54], [-1.47, 10.36, 19.55], [-1.47, 10.37, 21.62], [-2.96, 8.88, 21.59], [-2.98, 8.95, 23.55], [-1.49, 10.34, 23.73], [-2.96, 11.84, 6.99], [-4.44, 4.44, 6.97], [-4.44, 4.44, 9.07], [-2.96, 11.84, 9.09], [-2.96, 5.92, 11.17], [-4.44, 4.44, 11.19], [-4.44, 4.44, 13.27], [-5.92, 5.92, 13.27], [-2.96, 11.84, 15.36], [-4.44, 4.44, 15.36], [-4.44, 4.44, 17.45], [-2.96, 2.96, 17.45], [-2.96, 11.84, 19.55], [-4.44, 4.44, 19.55], [-4.44, 4.43, 21.63], [-2.96, 11.84, 21.63], [-2.96, 11.85, 23.74], [-4.44, 4.43, 23.77], [2.96, 8.88, 6.99], [-7.4, 7.4, 6.97], [-7.4, 7.4, 9.07], [2.96, 8.88, 9.09], [-5.92, 8.88, 11.17], [-7.4, 7.4, 11.19], [-7.4, 7.4, 13.27], [0.0, 2.96, 13.27], [0.0, 0.0, 15.36], [-7.4, 7.4, 15.36], [-7.4, 7.4, 17.45], [-5.92, 5.92, 17.45], [0.0, 0.0, 19.57], [-7.4, 7.4, 19.56], [-7.37, 7.42, 21.7], [-8.87, 5.93, 21.68], [-5.92, 14.78, 23.8], [-7.37, 7.38, 23.92], [-0.0, 2.96, 6.99], [1.48, 4.44, 6.97], [1.48, 4.44, 9.07], [-0.0, 2.96, 9.09], [-5.92, 11.84, 11.17], [1.48, 4.44, 11.19], [1.48, 4.44, 13.27], [0.0, 5.92, 13.27], [0.0, 2.96, 15.36], [1.48, 4.44, 15.36], [1.48, 4.44, 17.45], [-5.92, 8.88, 17.45], [0.01, 2.96, 19.56], [1.48, 4.44, 19.56], [-7.4, 10.35, 21.73], [0.02, 2.96, 21.7], [0.01, 2.95, 23.75], [-7.39, 10.37, 23.93], [-0.0, 5.92, 6.99], [1.48, 7.4, 6.97], [1.48, 7.4, 9.07], [-0.0, 5.92, 9.09], [2.96, 8.88, 11.17], [1.48, 7.4, 11.19], [1.48, 7.4, 13.27], [0.0, 8.88, 13.27], [0.0, 5.92, 15.36], [1.48, 7.4, 15.36], [1.48, 7.4, 17.45], [-5.92, 11.84, 17.45], [0.01, 5.91, 19.57], [1.48, 7.4, 19.56], [1.45, 7.38, 21.69], [-0.01, 5.91, 21.68], [-0.12, 5.96, 24.14], [1.48, 7.39, 23.83], [-0.0, 8.88, 6.99], [-1.48, 1.48, 6.97], [-1.48, 1.48, 9.07], [-0.0, 8.88, 9.09], [-0.0, 2.96, 11.17], [-1.48, 1.48, 11.19], [-1.48, 1.48, 13.27], [-2.96, 2.96, 13.27], [0.0, 8.88, 15.36], [-1.48, 1.48, 15.36], [-1.48, 1.48, 17.45], [2.96, 8.88, 17.45], [0.01, 8.87, 19.55], [-1.47, 1.48, 19.56], [-1.46, 1.47, 21.67], [0.0, 8.87, 21.66], [0.02, 8.9, 23.74], [-1.47, 1.48, 23.79], [-6.31, 11.77, 49.05], [-7.61, 5.28, 48.21], [-4.25, 5.5, 48.31], [-4.87, 9.17, 47.44], [-3.13, 11.71, 46.22], [-6.56, 6.83, 45.6], [-4.3, 5.39, 45.77], [-2.77, 7.6, 44.83], [-5.33, 13.19, 43.85], [-4.8, 4.68, 43.17], [-5.75, 8.0, 42.5], [-3.95, 10.57, 41.59], [-7.45, 5.55, 40.73], [-5.23, 4.08, 40.73], [-3.55, 6.45, 39.87], [-6.18, 11.98, 38.96], [-2.69, 12.35, 38.29], [-6.59, 6.8, 37.61], [-4.79, 9.37, 36.7], [-5.33, 13.22, 35.84], [-3.11, 11.75, 35.84], [-4.39, 5.24, 34.99], [-2.58, 7.82, 34.08], [-3.53, 11.14, 33.4], [-7.43, 5.59, 32.73], [-5.64, 8.16, 31.82], [-6.25, 11.91, 31.04], [-4.09, 10.35, 30.95], [-5.25, 4.05, 30.17], [-3.44, 6.56, 29.14], [-4.2, 10.16, 28.38], [-5.28, 13.32, 28.27], [-6.5, 7.05, 27.33], [-6.93, 11.01, 26.51], [-5.41, 8.97, 26.23], [-1.87, 8.81, 49.05], [-3.17, 2.32, 48.21], [0.19, 2.54, 48.31], [-0.43, 6.21, 47.44], [1.3, 8.75, 46.22], [-2.12, 3.87, 45.6], [0.14, 2.43, 45.77], [-7.2, 10.56, 44.83], [-0.9, 10.23, 43.85], [-0.37, 1.72, 43.17], [-1.31, 5.04, 42.5], [0.49, 7.62, 41.59], [-3.01, 2.59, 40.73], [-0.79, 1.12, 40.73], [0.89, 3.49, 39.87], [-1.74, 9.02, 38.96], [1.75, 9.39, 38.29], [-2.15, 3.84, 37.61], [-0.35, 6.41, 36.7], [-0.89, 10.27, 35.84], [1.33, 8.79, 35.84], [0.05, 2.28, 34.99], [-7.02, 10.77, 34.08], [0.9, 8.18, 33.4], [-3.0, 2.63, 32.73], [-1.2, 5.2, 31.82], [-1.81, 8.97, 31.0], [0.37, 7.46, 30.97], [-0.78, 1.07, 30.3], [0.92, 3.62, 29.25], [0.31, 7.35, 28.42], [-0.9, 10.36, 28.09], [-1.87, 4.09, 27.3], [-2.46, 7.89, 26.34], [-0.52, 6.02, 26.22]], "largest_force_eV_per_A": 0.027}, "notes_on_the_results": {"warnings": ["The slab of Ba₄As₂O carries a field, by which its levels are put 0.13 eV higher at the interface than in its middle. The values are less sure for that."]}, "run_times": ["structure search with the learned potential PET-MAD and D3 (268 atoms): 258 s on 16 vCPUs (AMD EPYC).", "r²SCAN+rVV10 potentials and edges of a bulk crystal in our DFT code, 2 runs (2 to 7 atoms): 6 s each on 16 vCPUs (AMD EPYC, Intel Xeon).", "HSE06 band edges of a bulk crystal in our DFT code, 2 runs (2 to 7 atoms): 4 to 10 s each on 16 vCPUs (AMD EPYC).", "r²SCAN+rVV10 relaxation of a slab in our DFT code, 5 runs (70 to 268 atoms): 88 to 979 s each on 16 vCPUs (AMD EPYC, Intel Xeon).", "r²SCAN+rVV10 single point of a slab in our DFT code, 5 runs (70 to 268 atoms): 51 to 588 s each on 16 vCPUs (AMD EPYC, Intel Xeon)."]}